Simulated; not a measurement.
{"formula": "Cs2NaLuI6", "space_group": "Fm-3m", "property": "Bader charges", "method": {"name": "r²SCAN+rVV10, with Bader's analysis of the density", "program": "our DFT code", "known_error": "In our tests on over 100 crystals, our DFT code's and VASP's mean charges of an element differed by 0.01 e in the median, and by about 0.3 e at most, in perchlorates, where our DFT code's match a calculation with all the electrons."}, "notes": ["A Bader charge is not an oxidation state: in a salt it's usually smaller, and in an alloy it also counts how the atoms share the space.", "Our own script averages the atoms' charges, and gives any maximum of the density on a bond between two like atoms of a non-metal or metalloid to those atoms.", "The values leave out spin–orbit coupling.", "The remaining notes are on the crystal's structure and ground state.", "The gap of a halide in r²SCAN+rVV10 is typically 25 to 35% too narrow, by our tests.", "With spin–orbit coupling a gap in r²SCAN+rVV10 is usually too narrow, so it needn't be nearer the real one than the gap without."], "values": {"mean_charges_e": {"Cs": 0.86, "Na": 0.86, "Lu": 1.93, "I": -0.75}, "mean_basin_volumes_Å3": {"Cs": 43.7, "Na": 9.4, "Lu": 14.9, "I": 53.4}}, "structure": {"cell": {"a": 12.016}, "sites": [["Cs", "8c", 0.25, 0.25, 0.25], ["Na", "4a", 0, 0, 0], ["Lu", "4b", 0.5, 0.5, 0.5], ["I", "24e", 0.255, 0, 0]], "relaxed_in": "r²SCAN+rVV10", "starting_structure": "a guess, made by putting other elements into another crystal's structure, and relaxing or resizing it with learned potentials"}, "ground_state": {"method": "r²SCAN+rVV10", "program": "our DFT code", "energy_above_hull_meV_per_atom": 11, "magnetic_order": "none"}, "run_times": {"this_property": ["Our DFT code, r²SCAN+rVV10 single point with Bader charges (10 atoms, 5×5×5 k-mesh): 28 s on 4 vCPUs (Intel Xeon)."]}}